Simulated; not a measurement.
{"series": "Thermal ALD from Ti(CH3)2Cp2 and SiH2Cl2", "what_changes": "the film or its face", "about": "These values are gathered from the members' own records, and the series may have further members that aren't given here. A pair of members is compared in the methods that have both. The methods disagree on it if two put it in opposite orders, each by more than any stated margin, and it's otherwise too close to tell if one is within that margin. Signs are counted likewise. A percentage is null where the mean size is within the margin. Agreement between methods doesn't show that they're right.", "quantities": [{"quantity": "the lowest temperature at which one dose of the precursor by itself leaves a C atom a nm² in broken ligands, in K", "methods_and_checks": ["Our own mean-field simulations of thermal ALD on one face of the film, every 25 °C from 50 to 650 °C, with rate constants from plane-wave DFT: rev-vdW-DF2's structures and vibrations, and each functional's single points. Doses are 10 Pa of the precursor for 2 s and 100 Pa of each co-reactant for 10 s. optB88-vdW is close kin to rev-vdW-DF2, and RPBE has no dispersion, which can give a molecule a false barrier to landing. The model has only the film's own surface and buries free carbon only where a quantity says so, so it can miss the decomposition that ends a real window. It assumes that by-products never return, so that an uphill cycle can run, that a dose of Si or B limits itself, and that just one layer of a compound film can react in a cycle, and mixes freely. It also assumes that H and a co-reactant's own species don't crowd the precursor's, though in DFT's layers they do. Many windows rest on that, so a note gives rev-vdW-DF2's value with shared crowding where it differs. Each cycle has its own list of steps, whose choice can change a carbon-bearing precursor's growth hundreds of times, and decide whether there is any. A full layer can jam, since a step's products need their whole size in it, which can give a false lack of growth. Growth can be very sensitive to those sizes: making one residue 7% smaller cut one cycle's a hundredfold, and giving fragments that differ only in H their own sizes, in place of one, moved some onsets by over 200 K, in several functionals alike. Growth counts as the film's where it's near its composition, the precursor doesn't go on depositing with its residues, and no one foreign solid stays favoured, with over one atom a nm² of its foreign elements on the face, through all the doses (in unlimited growth, the precursor's) of the last cycle, or of most of the last ones where they swing. One usually is after some dose, so a real film may be impure. Growth doesn't count as self-limited where a longer dose of the precursor, or of a co-reactant with Al or Zn, was found to raise the deposit steeply, to several layers. All four functionals put every checked deposition from a halide, a carbonyl or RuO4 too far uphill, by about half of its enthalpy's mean size, so a lack of growth, or etching, may be false even where they agree. This model missed our pass mark against published processes (70% of each outcome right, and temperatures within 50 K, better than guessing their median and 75% in order). So did an earlier version, whose cases guided its changes. It ran at its own doses, on flat faces, and is fitted to no case, but wasn't built blind to any. Growth counted, self-limited or not, at any temperature that the paper tried, unless one foreign solid stayed favoured. The figures are rev-vdW-DF2's. Its new cases are too few for a pass. Of 6 processes that grew the metal, it grew it in 3, but all of those are just old cases with one more dose. In 6 that grew an oxide or a nitride, it grew no metal, but nothing else either. For 7 precursors, its temperatures of decomposition were a mean 219 K from the published ones (42% of the absolute temperature; +162 K with its sign), or 120 K (23%; +40 K) if their carbon can become graphite, against 85 K for guessing their median. Many of the published ones are only upper bounds, and one is disputed. On the old cases, which are no test of the changes, it grew the metal in 19 of the 24 that did (RPBE in 4, and rev-vdW-DF2 in 2 if every adsorbate crowds every other), and wrongly in 3 of the 11 that didn't. It was off by 78 K (16%; +58 K) in 18 lowest reported temperatures of growth, against 47 K for guessing, and by 267 K (50%; +255 K) in 8 of decomposition, or 126 K (24%; +37 K) with graphite, against 86 K. Temperatures outside 50 to 650 °C count as those ends, and without graphite 9 of the 15 precursors didn't decompose below 650 °C. Most of the processes that grew the metal burn the ligands of Ru, Rh or Ir, and none confirms the model's growth from a chloride, or of a silicide or an aluminide. The model also missed our pass mark on published processes for Co, Cu, Ni, Pt, W and four nitrides, with no silicide or aluminide among them. They were listed beforehand, but the model was then changed after runs on closely related cycles, and a few weren't calculated. In rev-vdW-DF2 it grew the metal in 13 of 15 that did (7 if every adsorbate crowds every other, and 4 in RPBE), though two of those were only a Cu precursor's own decomposition. The count stayed at 13 until more of nitrogen's steps were added, which made it 14, but that came after these results had been seen, so the gain is no test. It grew the metal in just 2 of 12 more that had been set aside as poorer tests. It grew a conducting nitride in 2 of 10 that did, and only from 450 °C. Of 28 that gave an oxide, another nitride or nothing, it wrongly grew the conductor in 11 (4 with that crowding), and nothing in 14. With O₂ or O₃ as the only co-reactant, all 12 processes of Co, Cu, Ni and W really gave oxides, but it gave the metal in 7. It was off by a mean 122 K (23% of the absolute temperature; +89 K with its sign) in 11 lowest reported temperatures of growth, most of all on the nitrides, against 79 K for guessing their median. In 11 temperatures of decomposition, many only bounds and none on Cu or Ni, it was off by 264 K (51%; +264 K), or 135 K (26%; +84 K) with graphite, against 66 K. Those figures count as 650 °C the 2 that didn't grow below that, and the 7 that didn't decompose (1 with graphite)."], "members": [{"member": "C49-TiSi₂(021)", "note": "None up to 923 K in RPBE. Perhaps lower in rev-vdW-DF2, r²SCAN+rVV10 and optB88-vdW. The precursor's carbon has no sink in the model's main runs, so any that stays shuts the face, and limits the growth by assumption. A lack of deposition by the precursor alone, or a window's upper end, is therefore no sign that it's stable. In the other limit, if its carbon can also become graphite with no barrier, which may be too easy, the precursor alone first goes on depositing at 500 °C in rev-vdW-DF2. Only bare C atoms and chains become graphite, so any other fragments can jam the face, and delay that by over 100 K.", "rev-vdW-DF2": 323.0, "r²SCAN+rVV10": 323.0, "optB88-vdW": 323.0}, {"member": "C54-TiSi₂(111)", "note": "None up to 923 K in RPBE. Perhaps lower in rev-vdW-DF2, r²SCAN+rVV10 and optB88-vdW. The precursor's carbon has no sink in the model's main runs, so any that stays shuts the face, and limits the growth by assumption. A lack of deposition by the precursor alone, or a window's upper end, is therefore no sign that it's stable. In the other limit, if its carbon can also become graphite with no barrier, which may be too easy, the precursor alone first goes on depositing at 475 °C in rev-vdW-DF2. Only bare C atoms and chains become graphite, so any other fragments can jam the face, and delay that by over 100 K.", "rev-vdW-DF2": 323.0, "r²SCAN+rVV10": 323.0, "optB88-vdW": 323.0}, {"member": "C54-TiSi₂(131)", "note": "Perhaps lower in rev-vdW-DF2, r²SCAN+rVV10, optB88-vdW and RPBE. The precursor's carbon has no sink in the model's main runs, so any that stays shuts the face, and limits the growth by assumption. A lack of deposition by the precursor alone, or a window's upper end, is therefore no sign that it's stable. In the other limit, if its carbon can also become graphite with no barrier, which may be too easy, the precursor alone first goes on depositing at 375 °C in rev-vdW-DF2. Only bare C atoms and chains become graphite, so any other fragments can jam the face, and delay that by over 100 K.", "rev-vdW-DF2": 323.0, "r²SCAN+rVV10": 323.0, "optB88-vdW": 323.0, "RPBE": 323.0}, {"member": "TiSi(210)", "note": "None up to 923 K in RPBE. Perhaps lower in rev-vdW-DF2. With shared crowding, 373 K. Any metal from the precursor by itself grows at this compound face's rates, though it would soon cover the face, so such growth may be false. The precursor's carbon has no sink in the model's main runs, so any that stays shuts the face, and limits the growth by assumption. A lack of deposition by the precursor alone, or a window's upper end, is therefore no sign that it's stable. In the other limit, if its carbon can also become graphite with no barrier, which may be too easy, the precursor alone first goes on depositing at 325 °C in rev-vdW-DF2. Only bare C atoms and chains become graphite, so any other fragments can jam the face, and delay that by over 100 K.", "rev-vdW-DF2": 323.0, "r²SCAN+rVV10": 373.0, "optB88-vdW": 348.0}, {"member": "Ti₅Si₃(0001)", "note": "None up to 923 K in RPBE. Perhaps lower in rev-vdW-DF2, r²SCAN+rVV10 and optB88-vdW. In RPBE it may lie at a temperature above 673 K whose equations couldn't be integrated. With shared crowding, 348 K. The precursor's carbon has no sink in the model's main runs, so any that stays shuts the face, and limits the growth by assumption. A lack of deposition by the precursor alone, or a window's upper end, is therefore no sign that it's stable. In the other limit, if its carbon can also become graphite with no barrier, which may be too easy, the precursor alone still stops up to 650 °C in rev-vdW-DF2. Other residues, or fragments that don't reach bare C, can still shut the face, so that is no sign of stability either. In RPBE the equations couldn't be integrated at some temperatures up to 400 °C, which count as giving no growth.", "rev-vdW-DF2": 323.0, "r²SCAN+rVV10": 323.0, "optB88-vdW": 323.0}], "agreement": {"margin": 25.0, "all methods but RPBE": {"on_each_member's_sign": {"agree": 5, "disagree": 0}, "on_each_pair's_order": {"agree": 0, "disagree": 0, "too_close_to_tell": 10}}, "all methods": {"on_each_member's_sign": {"agree": 5, "disagree": 0}, "on_each_pair's_order": {"agree": 0, "disagree": 0, "too_close_to_tell": 10}}, "r²SCAN+rVV10 against rev-vdW-DF2": {"on_each_member's_sign": {"agree": 5, "disagree": 0}, "on_each_pair's_order": {"agree": 0, "disagree": 0, "too_close_to_tell": 10}, "mean_difference": 10.0, "mean_absolute_difference_as_percent_of_the_mean_size": 3.1, "mean_absolute_difference_in_changes_between_members_as_percent_of_their_mean_size": null}, "optB88-vdW against rev-vdW-DF2": {"on_each_member's_sign": {"agree": 5, "disagree": 0}, "on_each_pair's_order": {"agree": 0, "disagree": 0, "too_close_to_tell": 10}, "mean_difference": 5.0, "mean_absolute_difference_as_percent_of_the_mean_size": 1.5, "mean_absolute_difference_in_changes_between_members_as_percent_of_their_mean_size": null}}}, {"quantity": "the lowest temperature at which the precursor by itself goes on depositing if its carbon can also become graphite with no barrier, in K", "methods_and_checks": ["Our own mean-field simulations of thermal ALD on one face of the film, every 25 °C from 50 to 650 °C, with rate constants from plane-wave DFT: rev-vdW-DF2's structures and vibrations, and each functional's single points. Doses are 10 Pa of the precursor for 2 s and 100 Pa of each co-reactant for 10 s. optB88-vdW is close kin to rev-vdW-DF2, and RPBE has no dispersion, which can give a molecule a false barrier to landing. The model has only the film's own surface and buries free carbon only where a quantity says so, so it can miss the decomposition that ends a real window. It assumes that by-products never return, so that an uphill cycle can run, that a dose of Si or B limits itself, and that just one layer of a compound film can react in a cycle, and mixes freely. It also assumes that H and a co-reactant's own species don't crowd the precursor's, though in DFT's layers they do. Many windows rest on that, so a note gives rev-vdW-DF2's value with shared crowding where it differs. Each cycle has its own list of steps, whose choice can change a carbon-bearing precursor's growth hundreds of times, and decide whether there is any. A full layer can jam, since a step's products need their whole size in it, which can give a false lack of growth. Growth can be very sensitive to those sizes: making one residue 7% smaller cut one cycle's a hundredfold, and giving fragments that differ only in H their own sizes, in place of one, moved some onsets by over 200 K, in several functionals alike. Growth counts as the film's where it's near its composition, the precursor doesn't go on depositing with its residues, and no one foreign solid stays favoured, with over one atom a nm² of its foreign elements on the face, through all the doses (in unlimited growth, the precursor's) of the last cycle, or of most of the last ones where they swing. One usually is after some dose, so a real film may be impure. Growth doesn't count as self-limited where a longer dose of the precursor, or of a co-reactant with Al or Zn, was found to raise the deposit steeply, to several layers. All four functionals put every checked deposition from a halide, a carbonyl or RuO4 too far uphill, by about half of its enthalpy's mean size, so a lack of growth, or etching, may be false even where they agree. This model missed our pass mark against published processes (70% of each outcome right, and temperatures within 50 K, better than guessing their median and 75% in order). So did an earlier version, whose cases guided its changes. It ran at its own doses, on flat faces, and is fitted to no case, but wasn't built blind to any. Growth counted, self-limited or not, at any temperature that the paper tried, unless one foreign solid stayed favoured. The figures are rev-vdW-DF2's. Its new cases are too few for a pass. Of 6 processes that grew the metal, it grew it in 3, but all of those are just old cases with one more dose. In 6 that grew an oxide or a nitride, it grew no metal, but nothing else either. For 7 precursors, its temperatures of decomposition were a mean 219 K from the published ones (42% of the absolute temperature; +162 K with its sign), or 120 K (23%; +40 K) if their carbon can become graphite, against 85 K for guessing their median. Many of the published ones are only upper bounds, and one is disputed. On the old cases, which are no test of the changes, it grew the metal in 19 of the 24 that did (RPBE in 4, and rev-vdW-DF2 in 2 if every adsorbate crowds every other), and wrongly in 3 of the 11 that didn't. It was off by 78 K (16%; +58 K) in 18 lowest reported temperatures of growth, against 47 K for guessing, and by 267 K (50%; +255 K) in 8 of decomposition, or 126 K (24%; +37 K) with graphite, against 86 K. Temperatures outside 50 to 650 °C count as those ends, and without graphite 9 of the 15 precursors didn't decompose below 650 °C. Most of the processes that grew the metal burn the ligands of Ru, Rh or Ir, and none confirms the model's growth from a chloride, or of a silicide or an aluminide. The model also missed our pass mark on published processes for Co, Cu, Ni, Pt, W and four nitrides, with no silicide or aluminide among them. They were listed beforehand, but the model was then changed after runs on closely related cycles, and a few weren't calculated. In rev-vdW-DF2 it grew the metal in 13 of 15 that did (7 if every adsorbate crowds every other, and 4 in RPBE), though two of those were only a Cu precursor's own decomposition. The count stayed at 13 until more of nitrogen's steps were added, which made it 14, but that came after these results had been seen, so the gain is no test. It grew the metal in just 2 of 12 more that had been set aside as poorer tests. It grew a conducting nitride in 2 of 10 that did, and only from 450 °C. Of 28 that gave an oxide, another nitride or nothing, it wrongly grew the conductor in 11 (4 with that crowding), and nothing in 14. With O₂ or O₃ as the only co-reactant, all 12 processes of Co, Cu, Ni and W really gave oxides, but it gave the metal in 7. It was off by a mean 122 K (23% of the absolute temperature; +89 K with its sign) in 11 lowest reported temperatures of growth, most of all on the nitrides, against 79 K for guessing their median. In 11 temperatures of decomposition, many only bounds and none on Cu or Ni, it was off by 264 K (51%; +264 K), or 135 K (26%; +84 K) with graphite, against 66 K. Those figures count as 650 °C the 2 that didn't grow below that, and the 7 that didn't decompose (1 with graphite)."], "members": [{"member": "C49-TiSi₂(021)", "note": "No temperature can be given in RPBE. With shared crowding, none. The precursor's carbon has no sink in the model's main runs, so any that stays shuts the face, and limits the growth by assumption. A lack of deposition by the precursor alone, or a window's upper end, is therefore no sign that it's stable. In the other limit, if its carbon can also become graphite with no barrier, which may be too easy, the precursor alone first goes on depositing at 500 °C in rev-vdW-DF2. Only bare C atoms and chains become graphite, so any other fragments can jam the face, and delay that by over 100 K.", "rev-vdW-DF2": 773.0, "r²SCAN+rVV10": 798.0, "optB88-vdW": 748.0}, {"member": "C54-TiSi₂(111)", "note": "No temperature can be given in RPBE. The precursor's carbon has no sink in the model's main runs, so any that stays shuts the face, and limits the growth by assumption. A lack of deposition by the precursor alone, or a window's upper end, is therefore no sign that it's stable. In the other limit, if its carbon can also become graphite with no barrier, which may be too easy, the precursor alone first goes on depositing at 475 °C in rev-vdW-DF2. Only bare C atoms and chains become graphite, so any other fragments can jam the face, and delay that by over 100 K.", "rev-vdW-DF2": 748.0, "r²SCAN+rVV10": 748.0, "optB88-vdW": 723.0}, {"member": "C54-TiSi₂(131)", "note": "The precursor's carbon has no sink in the model's main runs, so any that stays shuts the face, and limits the growth by assumption. A lack of deposition by the precursor alone, or a window's upper end, is therefore no sign that it's stable. In the other limit, if its carbon can also become graphite with no barrier, which may be too easy, the precursor alone first goes on depositing at 375 °C in rev-vdW-DF2. Only bare C atoms and chains become graphite, so any other fragments can jam the face, and delay that by over 100 K.", "rev-vdW-DF2": 648.0, "r²SCAN+rVV10": 673.0, "optB88-vdW": 623.0, "RPBE": 773.0}, {"member": "TiSi(210)", "note": "No temperature can be given in RPBE. Any metal from the precursor by itself grows at this compound face's rates, though it would soon cover the face, so such growth may be false. The precursor's carbon has no sink in the model's main runs, so any that stays shuts the face, and limits the growth by assumption. A lack of deposition by the precursor alone, or a window's upper end, is therefore no sign that it's stable. In the other limit, if its carbon can also become graphite with no barrier, which may be too easy, the precursor alone first goes on depositing at 325 °C in rev-vdW-DF2. Only bare C atoms and chains become graphite, so any other fragments can jam the face, and delay that by over 100 K.", "rev-vdW-DF2": 598.0, "r²SCAN+rVV10": 623.0, "optB88-vdW": 598.0}, {"member": "Ti₅Si₃(0001)", "note": "No temperature can be given in rev-vdW-DF2, r²SCAN+rVV10, optB88-vdW and RPBE. In RPBE it may lie at a temperature above 673 K whose equations couldn't be integrated. The precursor's carbon has no sink in the model's main runs, so any that stays shuts the face, and limits the growth by assumption. A lack of deposition by the precursor alone, or a window's upper end, is therefore no sign that it's stable. In the other limit, if its carbon can also become graphite with no barrier, which may be too easy, the precursor alone still stops up to 650 °C in rev-vdW-DF2. Other residues, or fragments that don't reach bare C, can still shut the face, so that is no sign of stability either. In RPBE the equations couldn't be integrated at some temperatures up to 400 °C, which count as giving no growth."}], "agreement": {"margin": 25.0, "all methods but RPBE": {"on_each_member's_sign": {"agree": 4, "disagree": 0}, "on_each_pair's_order": {"agree": 4, "disagree": 0, "too_close_to_tell": 2}}, "all methods": {"on_each_member's_sign": {"agree": 4, "disagree": 0}, "on_each_pair's_order": {"agree": 4, "disagree": 0, "too_close_to_tell": 2}}, "r²SCAN+rVV10 against rev-vdW-DF2": {"on_each_member's_sign": {"agree": 4, "disagree": 0}, "on_each_pair's_order": {"agree": 5, "disagree": 0, "too_close_to_tell": 1}, "mean_difference": 18.8, "mean_absolute_difference_as_percent_of_the_mean_size": 2.7, "mean_absolute_difference_in_changes_between_members_as_percent_of_their_mean_size": 12.0}, "optB88-vdW against rev-vdW-DF2": {"on_each_member's_sign": {"agree": 4, "disagree": 0}, "on_each_pair's_order": {"agree": 4, "disagree": 0, "too_close_to_tell": 2}, "mean_difference": -18.8, "mean_absolute_difference_as_percent_of_the_mean_size": 2.7, "mean_absolute_difference_in_changes_between_members_as_percent_of_their_mean_size": 12.0}}}, {"quantity": "the width of the film's window of self-limited growth up to 400 °C, in K (25 for each temperature in it)", "methods_and_checks": ["Our own mean-field simulations of thermal ALD on one face of the film, every 25 °C from 50 to 650 °C, with rate constants from plane-wave DFT: rev-vdW-DF2's structures and vibrations, and each functional's single points. Doses are 10 Pa of the precursor for 2 s and 100 Pa of each co-reactant for 10 s. optB88-vdW is close kin to rev-vdW-DF2, and RPBE has no dispersion, which can give a molecule a false barrier to landing. The model has only the film's own surface and buries free carbon only where a quantity says so, so it can miss the decomposition that ends a real window. It assumes that by-products never return, so that an uphill cycle can run, that a dose of Si or B limits itself, and that just one layer of a compound film can react in a cycle, and mixes freely. It also assumes that H and a co-reactant's own species don't crowd the precursor's, though in DFT's layers they do. Many windows rest on that, so a note gives rev-vdW-DF2's value with shared crowding where it differs. Each cycle has its own list of steps, whose choice can change a carbon-bearing precursor's growth hundreds of times, and decide whether there is any. A full layer can jam, since a step's products need their whole size in it, which can give a false lack of growth. Growth can be very sensitive to those sizes: making one residue 7% smaller cut one cycle's a hundredfold, and giving fragments that differ only in H their own sizes, in place of one, moved some onsets by over 200 K, in several functionals alike. Growth counts as the film's where it's near its composition, the precursor doesn't go on depositing with its residues, and no one foreign solid stays favoured, with over one atom a nm² of its foreign elements on the face, through all the doses (in unlimited growth, the precursor's) of the last cycle, or of most of the last ones where they swing. One usually is after some dose, so a real film may be impure. Growth doesn't count as self-limited where a longer dose of the precursor, or of a co-reactant with Al or Zn, was found to raise the deposit steeply, to several layers. All four functionals put every checked deposition from a halide, a carbonyl or RuO4 too far uphill, by about half of its enthalpy's mean size, so a lack of growth, or etching, may be false even where they agree. This model missed our pass mark against published processes (70% of each outcome right, and temperatures within 50 K, better than guessing their median and 75% in order). So did an earlier version, whose cases guided its changes. It ran at its own doses, on flat faces, and is fitted to no case, but wasn't built blind to any. Growth counted, self-limited or not, at any temperature that the paper tried, unless one foreign solid stayed favoured. The figures are rev-vdW-DF2's. Its new cases are too few for a pass. Of 6 processes that grew the metal, it grew it in 3, but all of those are just old cases with one more dose. In 6 that grew an oxide or a nitride, it grew no metal, but nothing else either. For 7 precursors, its temperatures of decomposition were a mean 219 K from the published ones (42% of the absolute temperature; +162 K with its sign), or 120 K (23%; +40 K) if their carbon can become graphite, against 85 K for guessing their median. Many of the published ones are only upper bounds, and one is disputed. On the old cases, which are no test of the changes, it grew the metal in 19 of the 24 that did (RPBE in 4, and rev-vdW-DF2 in 2 if every adsorbate crowds every other), and wrongly in 3 of the 11 that didn't. It was off by 78 K (16%; +58 K) in 18 lowest reported temperatures of growth, against 47 K for guessing, and by 267 K (50%; +255 K) in 8 of decomposition, or 126 K (24%; +37 K) with graphite, against 86 K. Temperatures outside 50 to 650 °C count as those ends, and without graphite 9 of the 15 precursors didn't decompose below 650 °C. Most of the processes that grew the metal burn the ligands of Ru, Rh or Ir, and none confirms the model's growth from a chloride, or of a silicide or an aluminide. The model also missed our pass mark on published processes for Co, Cu, Ni, Pt, W and four nitrides, with no silicide or aluminide among them. They were listed beforehand, but the model was then changed after runs on closely related cycles, and a few weren't calculated. In rev-vdW-DF2 it grew the metal in 13 of 15 that did (7 if every adsorbate crowds every other, and 4 in RPBE), though two of those were only a Cu precursor's own decomposition. The count stayed at 13 until more of nitrogen's steps were added, which made it 14, but that came after these results had been seen, so the gain is no test. It grew the metal in just 2 of 12 more that had been set aside as poorer tests. It grew a conducting nitride in 2 of 10 that did, and only from 450 °C. Of 28 that gave an oxide, another nitride or nothing, it wrongly grew the conductor in 11 (4 with that crowding), and nothing in 14. With O₂ or O₃ as the only co-reactant, all 12 processes of Co, Cu, Ni and W really gave oxides, but it gave the metal in 7. It was off by a mean 122 K (23% of the absolute temperature; +89 K with its sign) in 11 lowest reported temperatures of growth, most of all on the nitrides, against 79 K for guessing their median. In 11 temperatures of decomposition, many only bounds and none on Cu or Ni, it was off by 264 K (51%; +264 K), or 135 K (26%; +84 K) with graphite, against 66 K. Those figures count as 650 °C the 2 that didn't grow below that, and the 7 that didn't decompose (1 with graphite)."], "members": [{"member": "C49-TiSi₂(021)", "note": "The precursor's carbon has no sink in the model's main runs, so any that stays shuts the face, and limits the growth by assumption. A lack of deposition by the precursor alone, or a window's upper end, is therefore no sign that it's stable. In the other limit, if its carbon can also become graphite with no barrier, which may be too easy, the precursor alone first goes on depositing at 500 °C in rev-vdW-DF2. Only bare C atoms and chains become graphite, so any other fragments can jam the face, and delay that by over 100 K. ", "rev-vdW-DF2": 0.0, "r²SCAN+rVV10": 0.0, "optB88-vdW": 0.0, "RPBE": 0.0}, {"member": "C54-TiSi₂(111)", "note": "The precursor's carbon has no sink in the model's main runs, so any that stays shuts the face, and limits the growth by assumption. A lack of deposition by the precursor alone, or a window's upper end, is therefore no sign that it's stable. In the other limit, if its carbon can also become graphite with no barrier, which may be too easy, the precursor alone first goes on depositing at 475 °C in rev-vdW-DF2. Only bare C atoms and chains become graphite, so any other fragments can jam the face, and delay that by over 100 K. Near or below the simulated amounts of Si*, DFT's layers rebuild the face or react, so their saturation is unsure, and a real face may go on reacting.", "rev-vdW-DF2": 0.0, "r²SCAN+rVV10": 0.0, "optB88-vdW": 0.0, "RPBE": 0.0}, {"member": "C54-TiSi₂(131)", "note": "The precursor's carbon has no sink in the model's main runs, so any that stays shuts the face, and limits the growth by assumption. A lack of deposition by the precursor alone, or a window's upper end, is therefore no sign that it's stable. In the other limit, if its carbon can also become graphite with no barrier, which may be too easy, the precursor alone first goes on depositing at 375 °C in rev-vdW-DF2. Only bare C atoms and chains become graphite, so any other fragments can jam the face, and delay that by over 100 K. Near or below the simulated amounts of Si*, DFT's layers rebuild the face or react, so their saturation is unsure, and a real face may go on reacting.", "rev-vdW-DF2": 0.0, "r²SCAN+rVV10": 0.0, "optB88-vdW": 0.0, "RPBE": 0.0}, {"member": "TiSi(210)", "note": "Any metal from the precursor by itself grows at this compound face's rates, though it would soon cover the face, so such growth may be false. The precursor's carbon has no sink in the model's main runs, so any that stays shuts the face, and limits the growth by assumption. A lack of deposition by the precursor alone, or a window's upper end, is therefore no sign that it's stable. In the other limit, if its carbon can also become graphite with no barrier, which may be too easy, the precursor alone first goes on depositing at 325 °C in rev-vdW-DF2. Only bare C atoms and chains become graphite, so any other fragments can jam the face, and delay that by over 100 K. At 400 °C in optB88-vdW the cycles don't settle, but swing, and their mean is given. Such swings need the model's uniform layer, and may not be real.", "rev-vdW-DF2": 0.0, "r²SCAN+rVV10": 0.0, "optB88-vdW": 0.0, "RPBE": 0.0}, {"member": "Ti₅Si₃(0001)", "note": "The precursor's carbon has no sink in the model's main runs, so any that stays shuts the face, and limits the growth by assumption. A lack of deposition by the precursor alone, or a window's upper end, is therefore no sign that it's stable. In the other limit, if its carbon can also become graphite with no barrier, which may be too easy, the precursor alone still stops up to 650 °C in rev-vdW-DF2. Other residues, or fragments that don't reach bare C, can still shut the face, so that is no sign of stability either. In RPBE the equations couldn't be integrated at some temperatures up to 400 °C, which count as giving no growth. At 175 and 250 to 275 °C in RPBE the cycles don't settle, but swing, and their mean is given. Such swings need the model's uniform layer, and may not be real. In rev-vdW-DF2 at 275 to 400 °C a dose converts or removes nearly all of the main solid in the one layer within reach, so with a deeper reach it might go on.", "rev-vdW-DF2": 0.0, "r²SCAN+rVV10": 0.0, "optB88-vdW": 0.0, "RPBE": 0.0}], "agreement": {"margin": 25.0, "all methods but RPBE": {"on_each_member's_sign": {"agree": 0, "disagree": 0, "too_close_to_tell": 5}, "on_each_pair's_order": {"agree": 0, "disagree": 0, "too_close_to_tell": 10}}, "all methods": {"on_each_member's_sign": {"agree": 0, "disagree": 0, "too_close_to_tell": 5}, "on_each_pair's_order": {"agree": 0, "disagree": 0, "too_close_to_tell": 10}}, "r²SCAN+rVV10 against rev-vdW-DF2": {"on_each_member's_sign": {"agree": 0, "disagree": 0, "too_close_to_tell": 5}, "on_each_pair's_order": {"agree": 0, "disagree": 0, "too_close_to_tell": 10}, "mean_difference": 0.0, "mean_absolute_difference_as_percent_of_the_mean_size": null, "mean_absolute_difference_in_changes_between_members_as_percent_of_their_mean_size": null}, "optB88-vdW against rev-vdW-DF2": {"on_each_member's_sign": {"agree": 0, "disagree": 0, "too_close_to_tell": 5}, "on_each_pair's_order": {"agree": 0, "disagree": 0, "too_close_to_tell": 10}, "mean_difference": 0.0, "mean_absolute_difference_as_percent_of_the_mean_size": null, "mean_absolute_difference_in_changes_between_members_as_percent_of_their_mean_size": null}, "RPBE against rev-vdW-DF2": {"on_each_member's_sign": {"agree": 0, "disagree": 0, "too_close_to_tell": 5}, "on_each_pair's_order": {"agree": 0, "disagree": 0, "too_close_to_tell": 10}, "mean_difference": 0.0, "mean_absolute_difference_as_percent_of_the_mean_size": null, "mean_absolute_difference_in_changes_between_members_as_percent_of_their_mean_size": null}}}]}